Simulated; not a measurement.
{"formula": "RuPd4", "space_group": "I4/m", "property": "orbital make-up of the electronic states", "method": {"name": "r²SCAN, with Löwdin's projections of the states", "program": "our DFT code", "known_error": "In our tests on 61 crystals, our DFT code and VASP agreed within 0.05 eV on a centre and 1 point on a share nine times in ten, but another choice of orbitals often changes a share by 10 to 60% of itself, and typically moves a centre by 0.1 eV, or by 0.3 for an early metal's d and 0.7 for a metal's p."}, "notes": ["Our DFT code projects the states on free atoms' orbitals, made orthogonal by Löwdin's method, and our own script averages over energy, so counts and shares are approximate.", "A shell's centre is the mean energy of the middle 80% of its filled states, over all its element's atoms, and its marks are the means around their 10% and 90% points. Its count includes its share of the bonds, so a formally empty shell has one too.", "Energies are from the Fermi level, and states are counted down to −12 eV. A shell may have gaps between its marks, so its centre is a mean and needn't be a level. Weight in a distant band can pull a mark far out, and the centre too.", "Densities of states are of both spins, and are converged to about 5%, except beside narrow peaks and in dips. Those at the Fermi level are averaged over about 0.1 eV, so beside a steep edge they take in its tail.", "The rest of the states lies in shells that aren't named, such as most elements' outer s, or in no orbital, as between the atoms. Most metals' empty p shells aren't projected on, so their neighbours' counts and shares take in part of that weight.", "The remaining notes are on the crystal's structure and ground state.", "r²SCAN can give a metal moments that are too large, or that the real one lacks, and can choose the wrong order."], "caution": "The crystal's structure or ground state is in some doubt; see the notes after the results.", "structure": {"cell": {"a": 6.185, "c": 3.881}, "sites": [["Ru", "2a", 0, 0, 0], ["Pd", "8h", 0.2027, 0.399, 0]], "relaxed_in": "r²SCAN", "starting_structure": "a guess, made by putting other elements into a structure that a learned potential had relaxed, and scaling its cell"}, "values": {"filled_shells": {"Ru 4d": {"electrons_per_atom": 7.0, "centre_eV": -2.86, "lower_mark_eV": -5.1, "upper_mark_eV": -0.5}, "Pd 4d": {"electrons_per_atom": 9.2, "centre_eV": -2.85, "lower_mark_eV": -5.0, "upper_mark_eV": -0.7}}, "states_at_the_fermi_level_per_eV_per_atom": 1.04, "mean_states_per_eV_per_atom_in_ranges_from_the_fermi_level": {"−1.5 to 0 eV": 1.44, "−0.3 to 0 eV": 1.19, "0 to 0.3 eV": 0.84, "0 to 1.5 eV": 0.7}, "shares_at_the_fermi_level_percent": {"Pd 4d": 62, "Ru 4d": 29, "the rest": 10}, "states_at_the_fermi_level_per_eV_per_atom_of_its_element": {"Ru 4d": 1.49, "Pd 4d": 0.8}}, "ground_state": {"method": "r²SCAN", "program": "our DFT code", "energy_above_hull_meV_per_atom": 114, "magnetic_order": "antiferromagnetic"}, "notes_on_the_results": {"notes": ["Within 1.5 eV of the Fermi level the density of states, per eV and atom and averaged over about 0.1 eV, is highest (1.82) at the lower end of that range. Within 1.5 eV of the Fermi level it is lowest (0.29) at +1.35 eV.", "The remaining notes are on the crystal's structure and ground state.", "In its magnetic order, a distortion strains the crystal by up to 0.2%, which is averaged out in the structure that is given.", "The ground state leaves out spin–orbit coupling, which is strong on Ru, and can change or remove the moments, and with them the order and any gap."]}, "run_times": {"this_property": ["Our DFT code, r²SCAN single point with density of states (10 atoms, 400 k-points, 2,888-point k-mesh for the density of states, spin-polarised): 69 s on 16 vCPUs (AMD EPYC)."]}}